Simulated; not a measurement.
{"material": "Cmcm SnSe(111) on Ama2 Sr₂SnS₄(010)", "family": "junctions of semiconductors and insulators", "design": {"substrate": "Sr2SnS4", "film": "SnSe Cmcm", "fit": 1}, "method": "One abrupt interface between two stoichiometric slabs in vacuum, at 0 K, with the film strained to the substrate. Indices are on the axes of each space group's standard setting. Each crystal was relaxed beforehand in r²SCAN+rVV10 in VASP. The learned potential PET-MAD ranked its faces and endings, and with D3 chose the arrangement, and but for magnetic metals and some other magnets set the film's thinning and inner displacements and each slab's far face, which DFT holds as they are. r²SCAN+rVV10 in our DFT code (PAW, 480 eV, dipole correction) relaxed up to 6 Å on each side of the interface, and the same atoms of each slab alone, for up to three pairs of endings. The values are those of the pair with the highest work of separation less the cost of its two cuts, which is the potential's less what the bare slabs gain in DFT. Band edges are those of the unstrained bulk crystals in HSE06, plus any spin–orbit shift from r²SCAN in VASP, lined up by the atoms' potentials in each slab's middle, and followed to the interface along any field there.", "check_against_measurements": {"summary": "The valence offsets were compared with published measurements on 103 pairs, whatever face was measured, and the conduction offsets on 40, many of them derived from measured gaps. They were 0.91 and 0.93 eV off (root mean square). Half of the valence offsets were within 0.38 eV, but 19 missed by over 1 eV, and the worst by 3.9 eV. Sorted afterwards, those with a face that is said to be made neutral by a partly filled plane, or with a warning of a field, did no better than predicting no change, and those with a gap of over 6 eV were about 1.2 eV off. The work and the dipole are unchecked. About a fifth of the library was added after this comparison: most of its magnets, ordered alloys and semimetals, every crystal of over 24 atoms, and those with Pr, Nd or a noble gas.", "properties": {"valence offset": {"bar": "missed, with a mean error in a change of 0.92 eV, against a bar of 0.35 and 1.76 for predicting no change", "least_change_taken_as_resolved": "0.95 eV"}, "conduction offset": {"bar": "missed, with a mean error in a change of 0.70 eV, against a bar of 0.35 and 1.42 for predicting no change", "least_change_taken_as_resolved": "0.95 eV"}}}, "known_limit": "Our DFT code often warns that a k-mesh, which is shifted off Γ, lacks the crystal's symmetry. For 107 bulk crystals with that warning, the HSE06 gaps were within 0.1 eV of VASP's. Its effect on the slabs is untested.", "warnings": ["Nothing tests how far the two crystals would react in time, or whether this interface could be grown. Other faces, endings or oxygen contents can give very different values."], "caution": "Some of these results are doubtful; see the notes after them.", "substrate": {"formula": "Sr2SnS4", "space_group": "Ama2", "lattice_lengths_A": [9.994, 10.327, 7.275], "face": "(010)", "cells_in_the_ending": 1, "outer_planes_before_relaxing": "Sr, S₂ at 0.7 Å, Sr at 2.0 Å, SnS₂ at 2.3 Å (the cut goes through a plane of Sr₂, and leaves it partly filled, with Sr)", "on_the_relaxed_bare_face": "each element's outermost atom lies at a depth of 0.0 Å for Sr, 0.1 Å for S and 1.7 Å for Sn", "hse06_gap_eV": 3.59, "r2scan_rvv10_gap_without_spin_orbit_coupling_eV": 3.03, "spin_orbit_coupling_included": true, "bare_ionisation_energy_eV": 5.41, "bare_electron_affinity_eV": 1.83}, "film": {"formula": "SnSe", "space_group": "Cmcm", "lattice_lengths_A": [4.255, 11.738, 4.228], "face": "(111)", "cells_in_the_ending": 1, "outer_planes_before_relaxing": "SnSe, SnSe at 0.7 Å, SnSe at 2.9 Å", "on_the_relaxed_bare_face": "each element's outermost atom lies at a depth of 0.0 Å for Se and 0.1 Å for Sn", "note": "The lattice lengths are the unstrained crystal's, and the bare levels the strained film's.", "hse06_gap_eV": 0.49, "r2scan_rvv10_gap_without_spin_orbit_coupling_eV": 0.32, "spin_orbit_coupling_included": true, "bare_ionisation_energy_eV": 4.67, "bare_electron_affinity_eV": 4.18}, "fit": "2 cells of SnSe(111) on 1 of Sr₂SnS₄(010), with [11-2] along [001], in 72.7 Å² and 120 atoms; the film is strained by +4.2% and −4.0% in the plane and +0.5% along its normal", "values": {"valence_offset_eV": 1.56, "conduction_offset_eV": -1.54, "work_of_separation_J_per_m2": 0.64, "shortest_distance_across_A": 2.63, "interface_dipole_eV": 0.82, "alignment": "straddling (type I), with the lower conduction edge in SnSe and the higher valence edge in SnSe"}, "standard_errors": {}, "definitions": {"valence_offset_eV": "The film's valence edge less the substrate's.", "conduction_offset_eV": "The film's conduction edge less the substrate's.", "work_of_separation_J_per_m2": "The energy to part the interface into two relaxed slabs, with the film still strained.", "shortest_distance_across_A": "The shortest distance between an atom of the substrate and one of the film.", "interface_dipole_eV": "How far joining raises the film's levels against the substrate's, from where a common vacuum level puts them."}, "search": ["the learned potential PET-MAD, with D3's dispersion, relaxed 32 placings, and has a work of separation of 0.64 J/m² for this one", "Sr₂SnS₄ ends, before relaxing and in one cell of its face, in Sr, S₂ at 0.7 Å, Sr at 2.0 Å, SnS₂ at 2.3 Å (the cut goes through a plane of Sr₂, and leaves it partly filled, with Sr)", "SnSe ends, before relaxing and in one cell of its face, in SnSe, SnSe at 0.7 Å, SnSe at 2.9 Å"], "other_endings": [], "bonding": "shortest distance across 2.63 Å (Sn–S, the film's atom first); contacts within 1.17 times their covalent radii and 0.7 Å of both atoms' shortest: Sn–S 2.8 per nm² at 2.63–2.72 Å, Se–Sr 6.9 per nm² at 3.10–3.50 Å, Sn–Sr 1.4 per nm² at 3.56 Å", "structure": {"cell_A": [[7.275, 0.0, 0.0], [0.0, 9.994, 0.0], [0.0, 0.0, 56.0]], "symbols": "Sr S S Sr Sn S S S S Sn Sr S S Sr Sr S S Sr Sn S S S S Sn Sr S S Sr Sr S S Sr Sn S S S S Sn Sr S S Sr Sr S S Sr Sn S S S S Sn Sr S S Sr Sn Se Se Sn Sn Se Se Sn Sn Se Se Sn Sn Se Se Sn Sn Se Se Sn Sn Se Se Sn Sn Se Se Sn Sn Se Se Sn Sn Se Se Sn Sn Se Se Sn Sn Se Se Sn Sn Se Se Sn Sn Se Se Sn Sn Se Se Sn Sn Se Se Sn Sn Se Se Sn", "substrate_atoms": 56, "positions_from_the_learned_potential_A": [[0.21, 0.11, 6.7], [5.87, 2.49, 6.81], [1.17, 7.4, 6.74], [3.7, 7.24, 8.22], [4.1, 2.5, 8.39], [2.45, 0.71, 8.41], [2.7, 4.45, 8.45], [5.86, 9.2, 8.86], [5.97, 5.47, 9.16], [0.11, 7.33, 8.92], [0.35, 2.99, 9.34], [5.09, 2.35, 10.6], [1.84, 7.45, 10.6], [3.58, 9.96, 11.26], [3.78, 4.91, 11.34], [1.9, 2.5, 11.91], [4.98, 7.5, 12.0], [0.28, 7.5, 13.24], [0.2, 2.5, 13.58], [6.07, 0.55, 13.61], [6.07, 4.45, 13.61], [2.44, 9.45, 14.11], [2.44, 5.55, 14.11], [3.83, 7.5, 14.14], [3.92, 2.5, 14.48], [1.34, 2.5, 15.72], [5.54, 7.5, 15.81], [7.27, 0.0, 16.44], [7.27, 5.0, 16.44], [5.54, 2.5, 17.07], [1.34, 7.5, 17.16], [3.92, 7.5, 18.41], [3.83, 2.5, 18.75], [2.44, 0.55, 18.78], [2.44, 4.45, 18.78], [6.07, 9.45, 19.27], [6.07, 5.55, 19.27], [0.2, 7.5, 19.3], [0.28, 2.5, 19.64], [4.98, 2.5, 20.88], [1.9, 7.5, 20.97], [3.73, 9.99, 21.62], [3.48, 4.85, 21.69], [1.73, 2.42, 22.15], [5.01, 7.31, 22.28], [0.31, 7.86, 23.5], [0.08, 2.34, 23.83], [6.06, 0.34, 23.93], [5.75, 4.03, 24.35], [2.62, 9.47, 24.5], [2.22, 5.7, 24.4], [3.87, 7.45, 24.37], [4.25, 1.73, 25.83], [1.44, 2.39, 25.88], [5.49, 7.21, 26.13], [0.32, 5.03, 26.58], [2.8, 2.09, 49.27], [4.34, 9.71, 49.3], [0.62, 0.68, 48.63], [2.15, 8.39, 48.48], [1.51, 5.04, 46.7], [3.06, 2.61, 46.5], [2.99, 8.63, 45.86], [0.81, 1.2, 45.75], [0.21, 8.14, 43.65], [1.76, 5.71, 43.47], [1.7, 1.7, 42.89], [3.27, 9.25, 42.68], [2.58, 6.11, 40.73], [0.49, 8.68, 40.55], [4.07, 9.67, 39.96], [2.0, 2.23, 39.76], [1.3, 9.09, 37.81], [2.86, 6.66, 37.63], [2.8, 2.65, 37.04], [4.37, 0.21, 36.84], [3.67, 7.06, 34.89], [1.58, 9.63, 34.71], [1.52, 5.62, 34.12], [6.73, 8.18, 33.92], [2.45, 0.16, 32.04], [3.9, 7.78, 31.74], [0.23, 8.78, 31.2], [1.71, 6.51, 30.74], [5.0, 8.38, 29.28], [2.66, 0.94, 28.83], [2.44, 7.26, 28.19], [0.58, 0.32, 27.24], [6.44, 7.09, 49.27], [0.7, 4.71, 49.3], [4.25, 5.67, 48.63], [5.79, 3.39, 48.48], [5.15, 0.05, 46.7], [6.69, 7.61, 46.5], [6.63, 3.63, 45.86], [4.45, 6.2, 45.75], [3.85, 3.14, 43.65], [5.4, 0.71, 43.47], [5.34, 6.7, 42.89], [6.91, 4.25, 42.68], [6.21, 1.12, 40.73], [4.13, 3.69, 40.55], [0.43, 4.67, 39.96], [5.64, 7.23, 39.76], [4.94, 4.09, 37.81], [6.49, 1.66, 37.63], [6.43, 7.64, 37.04], [0.73, 5.2, 36.84], [0.03, 2.07, 34.89], [5.22, 4.64, 34.71], [5.16, 0.62, 34.12], [3.09, 3.18, 33.92], [6.15, 5.19, 32.04], [0.29, 2.75, 31.74], [3.88, 3.75, 31.25], [5.36, 1.49, 30.68], [1.62, 3.31, 29.44], [6.06, 5.89, 29.15], [6.22, 2.33, 28.23], [4.07, 5.31, 27.43]], "relaxed_positions_A": [[0.21, 0.11, 6.7], [5.87, 2.49, 6.81], [1.17, 7.4, 6.74], [3.7, 7.24, 8.22], [4.1, 2.5, 8.39], [2.45, 0.71, 8.41], [2.7, 4.45, 8.45], [5.86, 9.2, 8.86], [5.97, 5.47, 9.16], [0.11, 7.33, 8.92], [0.35, 2.99, 9.34], [5.09, 2.35, 10.6], [1.84, 7.45, 10.6], [3.58, 9.96, 11.26], [3.78, 4.91, 11.34], [1.9, 2.5, 11.91], [4.98, 7.5, 12.0], [0.28, 7.5, 13.24], [0.2, 2.5, 13.58], [6.07, 0.55, 13.61], [6.07, 4.45, 13.61], [2.44, 9.45, 14.11], [2.44, 5.55, 14.11], [3.83, 7.5, 14.14], [3.92, 2.5, 14.48], [1.34, 2.5, 15.72], [5.54, 7.5, 15.81], [7.27, 0.0, 16.44], [7.27, 5.0, 16.44], [5.54, 2.5, 17.07], [1.34, 7.5, 17.16], [3.92, 7.5, 18.41], [3.83, 2.5, 18.75], [2.44, 0.55, 18.78], [2.44, 4.45, 18.78], [6.07, 9.45, 19.27], [6.07, 5.55, 19.27], [0.2, 7.5, 19.3], [0.28, 2.5, 19.64], [4.98, 2.5, 20.88], [1.9, 7.5, 20.97], [3.72, 10.0, 21.63], [3.49, 4.86, 21.71], [1.73, 2.43, 22.15], [5.01, 7.32, 22.28], [0.31, 7.83, 23.53], [0.08, 2.35, 23.84], [6.06, 0.35, 23.93], [5.76, 4.05, 24.35], [2.62, 9.48, 24.5], [2.24, 5.69, 24.41], [3.87, 7.45, 24.38], [4.26, 1.73, 25.83], [1.45, 2.39, 25.87], [5.5, 7.22, 26.14], [0.34, 5.02, 26.62], [2.81, 2.11, 49.28], [4.35, 9.73, 49.31], [0.63, 0.7, 48.64], [2.16, 8.41, 48.49], [1.52, 5.06, 46.71], [3.07, 2.63, 46.51], [3.0, 8.65, 45.87], [0.82, 1.22, 45.76], [0.22, 8.16, 43.67], [1.77, 5.73, 43.48], [1.71, 1.72, 42.9], [3.28, 9.27, 42.69], [2.59, 6.13, 40.74], [0.5, 8.7, 40.56], [4.08, 9.69, 39.97], [2.01, 2.25, 39.77], [1.31, 9.11, 37.82], [2.87, 6.68, 37.64], [2.81, 2.67, 37.05], [4.38, 0.23, 36.85], [3.68, 7.08, 34.9], [1.59, 9.65, 34.72], [1.53, 5.64, 34.13], [6.74, 8.2, 33.93], [2.46, 0.17, 32.04], [3.91, 7.78, 31.74], [0.22, 8.8, 31.2], [1.69, 6.53, 30.75], [4.96, 8.37, 29.26], [2.67, 0.91, 28.84], [2.43, 7.24, 28.18], [0.58, 0.31, 27.23], [6.45, 7.11, 49.28], [0.71, 4.73, 49.31], [4.26, 5.69, 48.64], [5.8, 3.41, 48.49], [5.16, 0.07, 46.71], [6.7, 7.63, 46.51], [6.64, 3.65, 45.87], [4.46, 6.22, 45.76], [3.86, 3.16, 43.67], [5.41, 0.74, 43.48], [5.35, 6.72, 42.9], [6.92, 4.27, 42.69], [6.22, 1.14, 40.74], [4.14, 3.71, 40.56], [0.44, 4.69, 39.97], [5.65, 7.25, 39.77], [4.95, 4.11, 37.82], [6.5, 1.68, 37.64], [6.44, 7.66, 37.05], [0.74, 5.22, 36.85], [0.04, 2.09, 34.9], [5.23, 4.66, 34.72], [5.17, 0.64, 34.13], [3.1, 3.2, 33.93], [6.15, 5.19, 32.04], [0.29, 2.75, 31.74], [3.87, 3.76, 31.24], [5.35, 1.49, 30.68], [1.62, 3.3, 29.45], [6.07, 5.88, 29.16], [6.21, 2.31, 28.23], [4.09, 5.29, 27.43]], "largest_force_eV_per_A": 0.022}, "notes_on_the_results": {"warnings": ["Sr₂SnS₄'s bare levels, and so the dipole, are those of its partly filled plane, and may be far from a real surface's. So may the line-up, where the crystals hardly bond.", "The slab of SnSe carries a field, by which its levels are put 0.13 eV lower at the interface than in its middle. The values are less sure for that.", "The joined cell has rearranged, moving an atom of Sr in Sr₂SnS₄ by 1.3 Å and an atom of Sn in SnSe by 1.4 Å, and another search could end elsewhere."]}, "run_times": ["structure search with the learned potential PET-MAD and D3 (120 atoms): 227 s on 16 vCPUs (AMD EPYC).", "r²SCAN+rVV10 potentials and edges of a bulk crystal in our DFT code, 2 runs (4 to 14 atoms): 6 to 10 s each on 16 vCPUs (AMD EPYC).", "HSE06 band edges of a bulk crystal in our DFT code, 2 runs (4 to 14 atoms): 9 to 14 s each on 16 vCPUs (AMD EPYC).", "r²SCAN+rVV10 relaxation of a slab in our DFT code, 3 runs (56 to 120 atoms): 41 to 131 s each on 16 vCPUs (AMD EPYC).", "r²SCAN+rVV10 single point of a slab in our DFT code, 3 runs (56 to 120 atoms): 35 to 117 s each on 16 vCPUs (AMD EPYC, Intel Xeon)."]}